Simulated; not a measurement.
{"reaction": "Hf(CH3O)4 + SiH4 → Hf(CH3O)3(SiH3) + CH3OH", "what": "Silylation in the gas: the SiH3 of SiH4 takes the place of CH3O on Hf, and that leaves with its H.", "about": "One reaction of two uncharged molecules in the gas. The first is a precursor for atomic layer or chemical vapour deposition, a fragment of one or the product of its earlier exchanges, and the other a co-reactant, etchant, by-product or radical that it may meet. Such reactions run where doses overlap, and are only analogues of those on a surface. The reaction was listed by rule, so the same pair may react faster in another way, and its molecules may never have been made. Each is taken as a monomer, though some, such as BH3 and many of Al's, dimerise. Formulas show which atoms are joined, and no multiple bonds.", "method": {"program": "PySCF 2.15.1, in Gaussian basis sets with density fitting. Elements beyond Kr have scalar-relativistic core potentials, and lighter ones no relativity.", "search": "The learned potential OrbMol-v2 searched each molecule's shapes, conformers and spins. It sought the path from random guesses with the bonds half made, and by drawing the free molecules together, and followed each saddle down on both sides. Isomers of one complex are taken to interconvert freely.", "structures": "The lowest few forms of each molecule and the lowest path's saddles were relaxed in ωB97X-D3(BJ), in def2-TZVP with def2-SVP on C and H. So were that path's intermediates, and the reactants' complex and the deepest one where the potential binds them by over 34 kJ/mol, in one whole spin. That functional also gave the harmonic vibrations (by finite differences), the dipoles, the Mayer bond orders and the Hirshfeld charges, whose free atoms are spherical, spin-restricted Hartree–Fock ones.", "energies": "Single points on those structures in def2-TZVPD, with no counterpoise correction. ωB97M-V is the main method, and each molecule has the spin that is lowest in it. Open shells are unrestricted, and so is a singlet saddle, pair's complex or molecule with a partly filled d shell, where ωB97X-D3(BJ) finds that lower. Those states were tested for stability only in that functional, from which the others start. The d⁰ molecules of Cr, Ru and Os were tested too, unless a doubt says otherwise, but are taken as open shells only where all four functionals prefer that by 8 kJ/mol or more, since exact exchange favours it. Other singlet molecules are restricted and untested. r²SCAN has no exact exchange, and usually puts barriers too low. Spin–orbit coupling is left out, but for the levels of free O, OH and halogen atoms, which are from separate first-order PBE0 runs in our DFT code.", "CCSD(T)": "On restricted Hartree–Fock orbitals with a frozen core, in def2-TZVPP, plus MP2's change on going to def2-QZVPP. It isn't extrapolated to a complete basis. Transition metals' outer s and p shells, and the d shells of Ga to Br and In to I, are correlated in these valence bases with no counterpoise correction, which overbinds their saddles and complexes (by up to 26 kJ/mol, or 39%, in a few tests in MP2).", "thermal_terms": "Ideal gases at 1 bar, of rigid rotors with unscaled harmonic vibrations, each in one conformer. The entropy of modes under about 100 cm⁻¹ is damped by Grimme's formula. All the methods share these terms.", "rates": "Transition-state theory from the free reactants over each saddle, with Eckart's tunnelling. That is in series with their meeting, as hard spheres 5 Å across, and with the products' parting, by detailed balance with such a meeting (or for a single product, with its falling apart at kT/h). They're forward rates, in the limit of high pressure, with any complex in a steady state. An error of 10 kJ/mol changes one eightfold at 300 °C. The shared entropies' error can be tenfold too, and isn't in the spread."}, "known_errors": ["Against measurements on small molecules, ωB97M-V missed three of our five marks. Its reaction enthalpies are off by 7 kJ/mol on average (8%) in 27 cases with no transition metal, which passed, and by 20 (24%) in 14 with one, which missed. Its 16 rates of abstraction are off threefold on average, which passed. Its 12 other rates are off twentyfold, and their changes between like cases by 106%, which missed. The worst are its only two of transition metals: Ti(NMe2)4 with NH3 is ten million times too slow, for no known reason, and Fe(CO)4 with H2, which changes spin, 20,000 times too fast. Its 20 activation energies are off by 7 kJ/mol (42%), which missed. In that order CCSD(T), which lacks that Ti case, is off by 6%, 16%, elevenfold, eightfold and 21%. Four more cases have no calculated rate. Nearly all the rates are of silanes and germanes, and none is of Mo, W, Ru, Rh or Ir, nor of an exchange between centres, a silylation, an addition to an oxo or a transfer of O.", "In 47 random cases with a rate, most of them small, a separate search from other random starts gave one over ten times higher in 1 (2%), by 300,000 times, and over ten times lower in 2.", "DFT refines only the potential's lowest saddle for a stage, unless that fails. "], "molecules": {"Hf(CH3O)4": {"spin": "singlet", "reacting_bonds": ["Hf–O 1.93 Å, order 0.98"], "charges_e": ["Hf +0.88"], "dipole_D": 0.02, "symmetry_number": 12}, "SiH4": {"spin": "singlet", "reacting_bonds": ["H–Si 1.48 Å, order 0.96"], "dipole_D": 0.0, "symmetry_number": 12}, "Hf(CH3O)3(SiH3)": {"spin": "singlet", "reacting_bonds": ["Hf–Si 2.73 Å, order 0.85"], "charges_e": ["Hf +0.76"], "dipole_D": 4.14, "symmetry_number": 3}, "CH3OH": {"spin": "singlet", "reacting_bonds": ["H–O 0.96 Å, order 0.98"], "dipole_D": 1.78, "symmetry_number": 1}}, "reaction_enthalpy_at_298_K_kJ_mol": {"ωB97M-V": 159.8, "PW6B95-D3(BJ)": 155.4, "PBE0-D3(BJ)": 144.3, "r²SCAN-D4": 158.1, "CCSD(T)": 159.4, "range": "15.5 kJ/mol, 10% of their mean size", "signs": "agree"}, "of_which_zero_point_kJ_mol": 8.2, "reaction_entropy_at_298_K_J_mol_K": 34.0, "ωB97M-V_reaction_free_energy_at_1_bar_kJ_mol": {"100 °C": 146.4, "200 °C": 141.8, "300 °C": 137.0, "400 °C": 132.0}, "paths": [{"whole_spin": "singlet", "tries": 176, "path": "The lowest found. A lower one may exist.", "stages": [{"imaginary_mode_cm-1": "939i", "enthalpy_over_the_free_reactants_at_298_K_kJ_mol": {"ωB97M-V": 149.6, "PW6B95-D3(BJ)": 147.4, "PBE0-D3(BJ)": 130.3, "r²SCAN-D4": 132.6, "range": "19.3 kJ/mol, 14% of their mean size", "signs": "agree"}, "of_which_zero_point_kJ_mol": -0.1, "entropy_at_298_K_J_mol_K": -122.8, "parting": ["Hf–O 2.15 Å, order 0.53", "H–Si 1.94 Å, order 0.40"], "forming": ["Hf–Si 2.98 Å, order 0.39", "H–O 1.16 Å, order 0.49"], "charge_on_the_first_reactants_atoms_e": 0.14, "structure_Å": "Hf 0.00 0.00 0.00; C 0.55 -1.82 -2.67; H 0.32 -1.40 -3.66; H -0.12 -2.68 -2.49; H 1.59 -2.19 -2.69; O 0.40 -0.85 -1.68; C -2.06 2.26 -1.00; H -2.30 1.79 -1.97; H -1.20 2.93 -1.14; H -2.92 2.85 -0.66; O -1.73 1.27 -0.03; C 2.18 2.49 0.19; H 1.72 3.49 0.25; H 2.87 2.48 -0.68; H 2.79 2.33 1.10; O 1.21 1.50 0.06; C 0.38 -2.02 2.56; H 0.06 -1.63 3.54; H 1.41 -2.41 2.67; H -0.28 -2.86 2.28; O 0.34 -1.01 1.60; Si -2.43 -1.71 -0.20; H -3.35 -2.09 0.91; H -2.21 0.22 -0.14; H -3.16 -2.00 -1.47; H -1.34 -2.75 -0.16"}], "lowest_complexes_found": [{"what": "the products' complex", "enthalpy_over_the_free_reactants_at_298_K_kJ_mol": {"ωB97M-V": 101.8, "PW6B95-D3(BJ)": 103.6, "PBE0-D3(BJ)": 92.7, "r²SCAN-D4": 100.7, "range": "10.9 kJ/mol, 11% of their mean size", "signs": "agree"}, "entropy_at_298_K_J_mol_K": -126.9, "parting": ["Hf–O 2.35 Å, order 0.29", "H–Si 3.75 Å, order 0.00"], "forming": ["Hf–Si 2.75 Å, order 0.86", "H–O 0.97 Å, order 0.93"], "charge_on_the_first_reactants_atoms_e": 0.07}]}], "rates": {"°C": [100, 200, 300, 400], "log10_rate_constant_cm3_per_molecule_and_s": {"ωB97M-V": [-33.7, -29.1, -26.0, -23.7], "PW6B95-D3(BJ)": [-33.4, -28.8, -25.8, -23.6], "PBE0-D3(BJ)": [-31.0, -26.9, -24.2, -22.3], "r²SCAN-D4": [-31.4, -27.2, -24.4, -22.4], "range": [2.7, 2.2, 1.8, 1.4]}, "ωB97M-V_log10_chance_per_collision": [-24.4, -19.7, -16.7, -14.5], "ωB97M-V_limited_at_300_°C_by": "a saddle", "ωB97M-V_tunnelling_factor_at_the_highest_saddle": [1.0, 1.0, 1.0, 1.0]}, "run_times": ["search over shapes, conformers and spins, with the learned potential OrbMol-v2, 4 runs (5 to 21 atoms): 12 to 63 s each on 4 vCPUs (AMD EPYC, Intel Xeon).", "ωB97X-D3(BJ) relaxations and vibrations, and single points in four functionals, in PySCF, 2 runs (20 to 21 atoms): 1,110 to 1,650 s each on 8 vCPUs (AMD EPYC).", "ωB97X-D3(BJ) relaxations and vibrations, and single points in four functionals, in PySCF, 2 runs (5 to 6 atoms): 24 to 31 s each on 4 vCPUs (AMD EPYC).", "search for a reaction's path, with the learned potential OrbMol-v2, 2 runs (26 atoms): 1,154 to 1,208 s each on 16 vCPUs (AMD EPYC).", "ωB97X-D3(BJ) saddle search and vibrations, and single points in four functionals, in PySCF (26 atoms): 2,043 s on 16 vCPUs (AMD EPYC).", "ωB97X-D3(BJ) relaxation of a complex, its vibrations, and single points in four functionals, in PySCF (26 atoms): 1,873 s on 16 vCPUs (AMD EPYC).", "CCSD(T) in a triple-zeta basis, and MP2 in that and a quadruple-zeta one, in PySCF, 2 runs (20 to 21 atoms): 6,126 to 6,277 s each on 32 vCPUs (AMD EPYC).", "CCSD(T) in a triple-zeta basis, and MP2 in that and a quadruple-zeta one, in PySCF, 2 runs (5 to 6 atoms): 21 to 38 s each on 4 vCPUs (AMD EPYC)."]}